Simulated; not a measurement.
{"reaction": "RuH2(PF3)4 + NH2 → RuH(PF3)4 + NH3", "what": "Abstraction in the gas: NH2 takes H from Ru.", "about": "One reaction of two uncharged molecules in the gas. The first is a precursor for atomic layer or chemical vapour deposition, a fragment of one or the product of its earlier exchanges, and the other a co-reactant, etchant, by-product or radical that it may meet. Such reactions run where doses overlap, and are only analogues of those on a surface. The reaction was listed by rule, so the same pair may react faster in another way, and its molecules may never have been made. Each is taken as a monomer, though some, such as BH3 and many of Al's, dimerise. Formulas show which atoms are joined, and no multiple bonds.", "method": {"program": "PySCF 2.15.1, in Gaussian basis sets with density fitting. Elements beyond Kr have scalar-relativistic core potentials, and lighter ones no relativity.", "search": "The learned potential OrbMol-v2 searched each molecule's shapes, conformers and spins. It sought the path from random guesses with the bonds half made, and by drawing the free molecules together, and followed each saddle down on both sides. Isomers of one complex are taken to interconvert freely.", "structures": "The lowest few forms of each molecule and the lowest path's saddles were relaxed in ωB97X-D3(BJ), in def2-TZVP with def2-SVP on C and H. So were that path's intermediates, and the reactants' complex and the deepest one where the potential binds them by over 34 kJ/mol, in one whole spin. That functional also gave the harmonic vibrations (by finite differences), the dipoles, the Mayer bond orders and the Hirshfeld charges, whose free atoms are spherical, spin-restricted Hartree–Fock ones. A structure that is marked as repeated is ωB97X-V's instead, as are its vibrations.", "energies": "Single points on those structures in def2-TZVPD, with no counterpoise correction. ωB97M-V is the main method, and each molecule has the spin that is lowest in it. Open shells are unrestricted, and so is a singlet saddle, pair's complex or molecule with a partly filled d shell, where ωB97X-D3(BJ) finds that lower. Those states were tested for stability only in that functional, from which the others start. The d⁰ molecules of Cr, Ru and Os were tested too, unless a doubt says otherwise, but are taken as open shells only where all four functionals prefer that by 8 kJ/mol or more, since exact exchange favours it. Other singlet molecules are restricted and untested. r²SCAN has no exact exchange, and usually puts barriers too low. Spin–orbit coupling is left out, but for the levels of free O, OH and halogen atoms, which are from separate first-order PBE0 runs in our DFT code.", "thermal_terms": "Ideal gases at 1 bar, of rigid rotors with unscaled harmonic vibrations, each in one conformer. The entropy of modes under about 100 cm⁻¹ is damped by Grimme's formula. All the methods share these terms.", "rates": "Transition-state theory from the free reactants over each saddle, with Eckart's tunnelling. That is in series with their meeting, as hard spheres 5 Å across, and with the products' parting, by detailed balance with such a meeting (or for a single product, with its falling apart at kT/h). They're forward rates, in the limit of high pressure, with any complex in a steady state. An error of 10 kJ/mol changes one eightfold at 300 °C. The shared entropies' error can be tenfold too, and isn't in the spread."}, "known_errors": ["Against measurements on small molecules, ωB97M-V missed three of our five marks. Its reaction enthalpies are off by 7 kJ/mol on average (8%) in 27 cases with no transition metal, which passed, and by 20 (24%) in 14 with one, which missed. Its 16 rates of abstraction are off threefold on average, which passed. Its 12 other rates are off twentyfold, and their changes between like cases by 106%, which missed. The worst are its only two of transition metals: Ti(NMe2)4 with NH3 is ten million times too slow, for no known reason, and Fe(CO)4 with H2, which changes spin, 20,000 times too fast. Its 20 activation energies are off by 7 kJ/mol (42%), which missed. In that order CCSD(T), which lacks that Ti case, is off by 6%, 16%, elevenfold, eightfold and 21%. Four more cases have no calculated rate. Nearly all the rates are of silanes and germanes, and none is of Mo, W, Ru, Rh or Ir, nor of an exchange between centres, a silylation, an addition to an oxo or a transfer of O.", "In 47 random cases with a rate, most of them small, a separate search from other random starts gave one over ten times higher in 1 (2%), by 300,000 times, and over ten times lower in 2.", "DFT refines only the potential's lowest saddle for a stage, unless that fails. "], "molecules": {"RuH2(PF3)4": {"spin": "singlet", "reacting_bonds": ["Ru–H 1.63 Å, order 0.80"], "charges_e": ["Ru -0.03"], "dipole_D": 0.09, "symmetry_number": 2}, "NH2": {"spin": "doublet", "dipole_D": 1.95, "symmetry_number": 2}, "RuH(PF3)4": {"spin": "doublet", "charges_e": ["Ru -0.03"], "dipole_D": 0.43, "symmetry_number": 1}, "NH3": {"spin": "singlet", "reacting_bonds": ["N–H 1.01 Å, order 1.00"], "charges_e": ["N -0.33"], "dipole_D": 1.7, "symmetry_number": 3}}, "reaction_enthalpy_at_298_K_kJ_mol": {"ωB97M-V": -121.8, "PW6B95-D3(BJ)": -133.1, "PBE0-D3(BJ)": -128.3, "r²SCAN-D4": -117.1, "range": "16.0 kJ/mol, 13% of their mean size", "signs": "agree"}, "of_which_zero_point_kJ_mol": 17.6, "reaction_entropy_at_298_K_J_mol_K": 2.3, "ωB97M-V_reaction_free_energy_at_1_bar_kJ_mol": {"100 °C": -122.6, "200 °C": -122.6, "300 °C": -122.5, "400 °C": -122.3}, "paths": [{"whole_spin": "doublet", "tries": 88, "path": "The lowest found. A lower one may exist.", "stages": [{"repeated": "So it was repeated in ωB97X-V, which gave any structure and vibrations here.", "no_saddle_in_DFT": "On the potential the free reactants can fall together into the products' complex with no barrier. ωB97X-V single points at 18 places on that approach, from +4 to -152 kJ/mol over those molecules in their lowest spins (with the zero of the first run), rise by 5 kJ/mol, so there may be a barrier of up to about that, but a search from their top found no saddle of this reaction."}], "lowest_complexes_found": [{"what": "the products' complex", "enthalpy_over_the_free_reactants_at_298_K_kJ_mol": {"ωB97M-V": -146.3, "PW6B95-D3(BJ)": -159.8, "PBE0-D3(BJ)": -152.8, "r²SCAN-D4": -142.7, "range": "17.1 kJ/mol, 11% of their mean size", "signs": "agree"}, "entropy_at_298_K_J_mol_K": -111.7, "parting": ["Ru–H 3.28 Å, order 0.00"], "forming": ["N–H 1.01 Å, order 0.98"], "charge_on_the_first_reactants_atoms_e": 0.02, "spin_on_them": 0.88}, {"what": "the reactants' complex", "enthalpy_over_the_free_reactants_at_298_K_kJ_mol": {"ωB97M-V": -12.8, "PW6B95-D3(BJ)": -13.6, "PBE0-D3(BJ)": -10.4, "r²SCAN-D4": -12.7, "range": "3.2 kJ/mol, 26% of their mean size", "signs": "agree"}, "entropy_at_298_K_J_mol_K": -115.6, "parting": ["Ru–H 1.63 Å, order 0.82"], "forming": ["N–H 2.67 Å, order 0.00"], "charge_on_the_first_reactants_atoms_e": -0.02, "spin_on_them": 0.04}]}], "rates": {"no_saddle": "The methods enter only by the reaction's free energy, so their agreement says nothing of the rate's error.", "°C": [100, 200, 300, 400], "log10_rate_constant_cm3_per_molecule_and_s": {"hard spheres": [-9.3, -9.2, -9.2, -9.1]}, "ωB97M-V_log10_chance_per_collision": [0.0, 0.0, 0.0, 0.0], "ωB97M-V_limited_at_300_°C_by": "the reactants' meeting, so this is only a ceiling, and the need to line up can make the real rate far lower"}, "doubts": ["Some of these results are doubtful; see the notes after them."], "notes_on_the_results": {"doubts": ["A stage of the doublet path has no saddle in DFT, and its rate takes that stage to be no bottleneck."]}, "run_times": ["search over shapes, conformers and spins, with the learned potential OrbMol-v2, 4 runs (3 to 19 atoms): 9 to 60 s each on 4 vCPUs (AMD EPYC, Intel Xeon).", "ωB97X-D3(BJ) relaxations and vibrations, and single points in four functionals, in PySCF, 2 runs (18 to 19 atoms): 6,069 to 13,143 s each on 32 vCPUs (AMD EPYC).", "ωB97X-D3(BJ) relaxations and vibrations, and single points in four functionals, in PySCF, 2 runs (3 to 4 atoms): 12 to 16 s each on 4 vCPUs (AMD EPYC).", "search for a reaction's path, with the learned potential OrbMol-v2 (22 atoms): 723 s on 16 vCPUs (AMD EPYC).", "ωB97X-D3(BJ) single points along a path, and a saddle search from its top, in PySCF (22 atoms): 23,174 s on 32 vCPUs (AMD EPYC).", "ωB97X-V single points along a path, and a saddle search from its top, in PySCF (22 atoms): 29,851 s on 32 vCPUs (Intel Xeon).", "ωB97X-D3(BJ) relaxation of a complex, its vibrations, and single points in four functionals, in PySCF, 2 runs (22 atoms): 13,329 to 19,571 s each on 32 vCPUs (AMD EPYC, Intel Xeon)."]}